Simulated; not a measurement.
{"series": "Al clusters on monolayer MoS₂", "what_changes": "the number of atoms", "about": "These values are gathered from the members' own records, and the series may have further members that aren't given here. A pair of members is compared in the methods that have both. The methods disagree on it if two put it in opposite orders, each by more than any stated margin, and it's otherwise too close to tell if one is within that margin. Signs are counted likewise. A percentage is null where the mean size is within the margin. Agreement between methods doesn't show that they're right.", "quantities": [{"quantity": "binding of the last atom, against a lone adatom, in eV", "methods_and_checks": ["Slab DFT in our DFT code, on the lowest flat and heaped clusters that a search with learned potentials and DFT found. Each semilocal method relaxed those, and any hybrid's or VASP's values are single points. A positive binding is a gain. One that breaks or much stretches a bond of the slab counts as reacted, and is used only where no other was found, or where most clusters react. A cluster is heaped if an atom sits on top of others, or stands over 1.2 Å above one and clearly further from the slab, so an upright one counts. Any other is called flat, and can be tilted, puckered or even three-dimensional. Either may be a saddle. This method missed our own marks against measurements. In r²SCAN+rVV10, dimers' binding on metals had a median error of 47% (0.09 eV; always guessing the measured median gives 34%), too strong in 6 of 14, with the right sign in 10 of 11 changes over 0.1 eV. Lone atoms' binding, nearly all on metals, had a median error of 26% (0.53 eV; always guessing the measured median gives 15%), too strong in 21 of 26, with the right sign in 48 of 62 changes over 0.1 eV. Whether the flat cluster of six is the lower gave the observed wetting in 50 of 59 pairs, and wrongly said 'wets' in 9 and 'does not wet' in 0, while guessing that metals alone are wetted gets 50. No nitride, silica or passivated face was among these. The search can miss a form's lowest cluster, and the slab, its mesh or a sheet's cell can be too small. A search of twice the effort from another seed, on 25 random pairs whose surface mostly stays intact, ended over 0.1 eV lower for 8 of 129 structures and as much higher for 1 (by at most 1.2 eV, or 11% of that one's binding against free atoms). It found 6 forms that the first hadn't, and missed 3. With a denser mesh (and a metal one layer thicker) or a wider sheet, the binding per atom of 12 clusters of four against free atoms moved by at most 0.09 eV (2%). Heaped less flat moved by at most 0.11 eV (10% of its mean size), but for one case whose new search missed the lowest heap, by 2.0 eV."], "members": [{"member": "2 atoms", "note": "Its own record lists doubts.", "r²SCAN+rVV10": 0.35, "PBEsol": 0.53, "rev-vdW-DF2": 0.34, "HSE06+D3(BJ)": 0.11}, {"member": "3 atoms", "note": "Its own record lists doubts.", "r²SCAN+rVV10": 0.86, "PBEsol": 0.68, "rev-vdW-DF2": 0.6}, {"member": "4 atoms", "note": "Its own record lists doubts.", "r²SCAN+rVV10": 1.38, "PBEsol": 1.45, "rev-vdW-DF2": 1.34}, {"member": "5 atoms", "note": "Its own record lists doubts.", "r²SCAN+rVV10": 0.97, "PBEsol": 0.93, "rev-vdW-DF2": 0.65}, {"member": "6 atoms", "note": "Its own record lists doubts.", "r²SCAN+rVV10": 1.71, "PBEsol": 1.8, "rev-vdW-DF2": 1.35}], "agreement": {"margin": 0.05, "all methods": {"on_each_member's_sign": {"agree": 5, "disagree": 0}, "on_each_pair's_order": {"agree": 8, "disagree": 0, "too_close_to_tell": 2}}, "PBEsol against r²SCAN+rVV10": {"on_each_member's_sign": {"agree": 5, "disagree": 0}, "on_each_pair's_order": {"agree": 10, "disagree": 0}, "mean_difference": 0.024, "mean_absolute_difference_as_percent_of_the_mean_size": 10.6, "mean_absolute_difference_in_changes_between_members_as_percent_of_their_mean_size": 26.2}, "rev-vdW-DF2 against r²SCAN+rVV10": {"on_each_member's_sign": {"agree": 5, "disagree": 0}, "on_each_pair's_order": {"agree": 8, "disagree": 0, "too_close_to_tell": 2}, "mean_difference": -0.198, "mean_absolute_difference_as_percent_of_the_mean_size": 18.8, "mean_absolute_difference_in_changes_between_members_as_percent_of_their_mean_size": 30.2}}}, {"quantity": "energy per atom over the bulk metal, in eV", "methods_and_checks": ["Slab DFT in our DFT code, on the lowest flat and heaped clusters that a search with learned potentials and DFT found. Each semilocal method relaxed those, and any hybrid's or VASP's values are single points. A positive binding is a gain. One that breaks or much stretches a bond of the slab counts as reacted, and is used only where no other was found, or where most clusters react. A cluster is heaped if an atom sits on top of others, or stands over 1.2 Å above one and clearly further from the slab, so an upright one counts. Any other is called flat, and can be tilted, puckered or even three-dimensional. Either may be a saddle. This method missed our own marks against measurements. In r²SCAN+rVV10, dimers' binding on metals had a median error of 47% (0.09 eV; always guessing the measured median gives 34%), too strong in 6 of 14, with the right sign in 10 of 11 changes over 0.1 eV. Lone atoms' binding, nearly all on metals, had a median error of 26% (0.53 eV; always guessing the measured median gives 15%), too strong in 21 of 26, with the right sign in 48 of 62 changes over 0.1 eV. Whether the flat cluster of six is the lower gave the observed wetting in 50 of 59 pairs, and wrongly said 'wets' in 9 and 'does not wet' in 0, while guessing that metals alone are wetted gets 50. No nitride, silica or passivated face was among these. The search can miss a form's lowest cluster, and the slab, its mesh or a sheet's cell can be too small. A search of twice the effort from another seed, on 25 random pairs whose surface mostly stays intact, ended over 0.1 eV lower for 8 of 129 structures and as much higher for 1 (by at most 1.2 eV, or 11% of that one's binding against free atoms). It found 6 forms that the first hadn't, and missed 3. With a denser mesh (and a metal one layer thicker) or a wider sheet, the binding per atom of 12 clusters of four against free atoms moved by at most 0.09 eV (2%). Heaped less flat moved by at most 0.11 eV (10% of its mean size), but for one case whose new search missed the lowest heap, by 2.0 eV."], "members": [{"member": "2 atoms", "note": "Its own record lists doubts.", "r²SCAN+rVV10": 2.03, "PBEsol": 1.89, "rev-vdW-DF2": 1.66}, {"member": "3 atoms", "note": "Its own record lists doubts.", "r²SCAN+rVV10": 1.8, "PBEsol": 1.75, "rev-vdW-DF2": 1.52}, {"member": "4 atoms", "note": "Its own record lists doubts.", "r²SCAN+rVV10": 1.56, "PBEsol": 1.49, "rev-vdW-DF2": 1.26}, {"member": "5 atoms", "note": "Its own record lists doubts.", "r²SCAN+rVV10": 1.5, "PBEsol": 1.44, "rev-vdW-DF2": 1.24}, {"member": "6 atoms", "note": "Its own record lists doubts.", "r²SCAN+rVV10": 1.33, "PBEsol": 1.26, "rev-vdW-DF2": 1.12}], "agreement": {"margin": 0.04, "all methods": {"on_each_member's_sign": {"agree": 5, "disagree": 0}, "on_each_pair's_order": {"agree": 9, "disagree": 0, "too_close_to_tell": 1}}, "PBEsol against r²SCAN+rVV10": {"on_each_member's_sign": {"agree": 5, "disagree": 0}, "on_each_pair's_order": {"agree": 10, "disagree": 0}, "mean_difference": -0.078, "mean_absolute_difference_as_percent_of_the_mean_size": 4.7, "mean_absolute_difference_in_changes_between_members_as_percent_of_their_mean_size": 11.2}, "rev-vdW-DF2 against r²SCAN+rVV10": {"on_each_member's_sign": {"agree": 5, "disagree": 0}, "on_each_pair's_order": {"agree": 9, "disagree": 0, "too_close_to_tell": 1}, "mean_difference": -0.284, "mean_absolute_difference_as_percent_of_the_mean_size": 17.3, "mean_absolute_difference_in_changes_between_members_as_percent_of_their_mean_size": 21.2}}}, {"quantity": "heaped less flat, for the whole cluster (positive if flat is lower), in eV", "methods_and_checks": ["Slab DFT in our DFT code, on the lowest flat and heaped clusters that a search with learned potentials and DFT found. Each semilocal method relaxed those, and any hybrid's or VASP's values are single points. A positive binding is a gain. One that breaks or much stretches a bond of the slab counts as reacted, and is used only where no other was found, or where most clusters react. A cluster is heaped if an atom sits on top of others, or stands over 1.2 Å above one and clearly further from the slab, so an upright one counts. Any other is called flat, and can be tilted, puckered or even three-dimensional. Either may be a saddle. This method missed our own marks against measurements. In r²SCAN+rVV10, dimers' binding on metals had a median error of 47% (0.09 eV; always guessing the measured median gives 34%), too strong in 6 of 14, with the right sign in 10 of 11 changes over 0.1 eV. Lone atoms' binding, nearly all on metals, had a median error of 26% (0.53 eV; always guessing the measured median gives 15%), too strong in 21 of 26, with the right sign in 48 of 62 changes over 0.1 eV. Whether the flat cluster of six is the lower gave the observed wetting in 50 of 59 pairs, and wrongly said 'wets' in 9 and 'does not wet' in 0, while guessing that metals alone are wetted gets 50. No nitride, silica or passivated face was among these. The search can miss a form's lowest cluster, and the slab, its mesh or a sheet's cell can be too small. A search of twice the effort from another seed, on 25 random pairs whose surface mostly stays intact, ended over 0.1 eV lower for 8 of 129 structures and as much higher for 1 (by at most 1.2 eV, or 11% of that one's binding against free atoms). It found 6 forms that the first hadn't, and missed 3. With a denser mesh (and a metal one layer thicker) or a wider sheet, the binding per atom of 12 clusters of four against free atoms moved by at most 0.09 eV (2%). Heaped less flat moved by at most 0.11 eV (10% of its mean size), but for one case whose new search missed the lowest heap, by 2.0 eV."], "members": [{"member": "3 atoms", "note": "Its own record lists doubts.", "r²SCAN+rVV10": 0.28}, {"member": "4 atoms", "note": "Its own record lists doubts.", "r²SCAN+rVV10": 0.62, "PBEsol": 0.54, "rev-vdW-DF2": 0.63, "HSE06+D3(BJ)": 0.72}, {"member": "5 atoms", "note": "Its own record lists doubts.", "r²SCAN+rVV10": 0.1, "PBEsol": -0.18, "rev-vdW-DF2": 0.05}, {"member": "6 atoms", "note": "Its own record lists doubts.", "r²SCAN+rVV10": -0.6, "PBEsol": -0.76, "rev-vdW-DF2": -0.32, "HSE06+D3(BJ)": -0.36}], "agreement": {"margin": 0.05, "all methods": {"on_each_member's_sign": {"agree": 2, "disagree": 1}, "on_each_pair's_order": {"agree": 3, "disagree": 0}}, "PBEsol against r²SCAN+rVV10": {"on_each_member's_sign": {"agree": 2, "disagree": 1}, "on_each_pair's_order": {"agree": 3, "disagree": 0}, "mean_difference": -0.173, "mean_absolute_difference_as_percent_of_the_mean_size": 39.4, "mean_absolute_difference_in_changes_between_members_as_percent_of_their_mean_size": 16.4}, "rev-vdW-DF2 against r²SCAN+rVV10": {"on_each_member's_sign": {"agree": 2, "disagree": 0, "too_close_to_tell": 1}, "on_each_pair's_order": {"agree": 3, "disagree": 0}, "mean_difference": 0.08, "mean_absolute_difference_as_percent_of_the_mean_size": 25.8, "mean_absolute_difference_in_changes_between_members_as_percent_of_their_mean_size": 27.0}, "HSE06+D3(BJ) against r²SCAN+rVV10": {"on_each_member's_sign": {"agree": 2, "disagree": 0}, "on_each_pair's_order": {"agree": 1, "disagree": 0}, "mean_difference": 0.17, "mean_absolute_difference_as_percent_of_the_mean_size": 27.9, "mean_absolute_difference_in_changes_between_members_as_percent_of_their_mean_size": 11.5}}}]}